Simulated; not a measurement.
{"step": "CH3O* → CH3* + O*", "face": "RhAl(110)", "method": "r²SCAN+rVV10 single points in two plane-wave PAW programs, our DFT code and VASP 6.6.1 (at 600 eV, mostly on its GW or hard potentials, with real-space projectors and from a rough start in RPBE), on a saddle and the minima on its two sides, as rev-vdW-DF2 made them from a learned potential's path. They share the slab of 64 atoms, the k-mesh and the smearing. Both values are without spin, so that they can be compared. rev-vdW-DF2 found no moment at the saddle, though r²SCAN may have a lower, magnetic state. The minima needn't be the lowest states of the reactants and products, and a star marks what is adsorbed. This tests the programs, and says nothing of the functional's own error.", "bonded": {"before": "O to 2 Al and 1 Rh", "top": "C to 1 Rh; H to 1 Rh; O to 2 Al", "after": "C to 1 Rh; O to 2 Al and 1 Rh"}, "top_above_the_minimum_before_it_eV": {"our DFT code": 1.316, "VASP": 1.306, "difference": "0.010 eV, 0.8% of their mean size"}, "top_above_the_minimum_after_it_eV": {"our DFT code": 1.426, "VASP": 1.42, "difference": "0.006 eV, 0.4% of their mean size"}, "run_times": ["r²SCAN+rVV10 single point on a slab in our DFT code, with a search for lower electronic states, 3 runs (69 atoms): 72 to 85 s each on 16 vCPUs (AMD EPYC)."]}